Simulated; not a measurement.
{"property": "nucleation of a metal on a surface: a small cluster, flat against heaped", "metal": "Rh", "atoms": 3, "substrate": "monolayer WS₂", "series": ["Rh clusters on monolayer WS₂, by the number of atoms", "Clusters of 3 atoms on monolayer WS₂, by the metal", "Clusters of 3 Rh atoms, by the substrate"], "slab": "It's one free-standing layer. Its cell has 48 atoms.", "method": "Plane-wave PAW DFT, with a dipole correction, a 2×2 k-mesh and 0.03 eV of Gaussian smearing, from which the energies are extrapolated to none. r²SCAN+rVV10 (cutoff 450 eV) chose the structures. PBEsol (420 eV) and rev-vdW-DF2 (420 eV) relaxed those again wherever they give a value, with no wider search. Each of these has its own lattice constant. In the DFT code each final energy had a search for lower electronic states with collinear spins, which doesn't try every magnetic order. There is no spin–orbit, zero-point or thermal term, and no vibrations were calculated. The free atom is in each method's lowest state, which needn't be the real atom's.", "search": "The learned potentials PET-MAD-S v1.6.0 and PET-OMat-S v1.0.0 (with D3) and a third one relaxed 370 random, grown and altered starts, and any that split or came within 4.3 Å of its periodic image was dropped. r²SCAN+rVV10 at 450 eV on a 1×1 k-mesh shifted off Γ began to relax 17 of their low structures, and went on with 6, of which 3 had the full settings. A potential also chose some of the relaxations' steps, but every structure here ends on DFT's own forces (at most 0.06 eV/Å, or 0.08 in the other relaxed methods).", "definitions": "A cluster is heaped if an atom sits on top of others, or stands over 1.2 Å above one and clearly further from the slab, so an upright one counts. Any other is called flat, and can be tilted, puckered or even three-dimensional. Either may be a saddle. One under which a bond of the slab has parted counts apart, as reacted. Reactions, alloying and defects weren't searched for. But for their difference, the energies are of the lower of flat and heaped, and a positive binding is a gain.", "known_errors": "This method missed our own marks against measurements. In r²SCAN+rVV10, dimers' binding on metals had a median error of 47% (0.09 eV; always guessing the measured median gives 34%), too strong in 6 of 14, with the right sign in 10 of 11 changes over 0.1 eV. Lone atoms' binding, nearly all on metals, had a median error of 26% (0.53 eV; always guessing the measured median gives 15%), too strong in 21 of 26, with the right sign in 48 of 62 changes over 0.1 eV. Whether the flat cluster of six is the lower gave the observed wetting in 50 of 59 pairs, and wrongly said 'wets' in 9 and 'does not wet' in 0, while guessing that metals alone are wetted gets 50. No nitride, silica or passivated face was among these. A search of twice the effort from another seed, on 25 random pairs of this sort, ended over 0.1 eV lower for 8 of 129 structures and as much higher for 1 (by at most 1.2 eV, or 11% of that one's binding against free atoms). It found 6 forms that the first hadn't, and missed 3. With a denser mesh (and a metal one layer thicker) or a wider sheet, the binding per atom of 12 clusters of four against free atoms moved by at most 0.09 eV (2%). Heaped less flat moved by at most 0.11 eV (10% of its mean size), but for one case whose new search missed the lowest heap, by 2.0 eV.", "energies_eV": {"heaped less flat, for the whole cluster (positive if flat is lower)": {"r²SCAN+rVV10": 0.42, "PBEsol": 0.8, "rev-vdW-DF2": 0.41}, "binding per atom, against lone adatoms": {"r²SCAN+rVV10": 0.55, "PBEsol": 0.61, "rev-vdW-DF2": 0.56}, "binding of the last atom, against a lone adatom": {"r²SCAN+rVV10": 0.96, "PBEsol": 1.05, "rev-vdW-DF2": 0.95}, "energy per atom over the bulk metal": {"r²SCAN+rVV10": 2.57, "PBEsol": 2.49, "rev-vdW-DF2": 2.56}, "binding per atom, against free atoms": {"r²SCAN+rVV10": 3.22, "PBEsol": 4.18, "rev-vdW-DF2": 3.55}}, "agreement_on_the_sign": {"heaped less flat, for the whole cluster (positive if flat is lower)": "all 3 methods agree", "binding per atom, against lone adatoms": "all 3 methods agree"}, "structures_in_r²SCAN+rVV10": {"surface_cell_ang": [[12.68, 0.0], [6.34, 10.98]], "flat": {"shape": "planar", "raised_atoms": 0, "distances_between_neighbours_ang": [2.95, 2.95, 2.95], "each_atom's_nearest_in_the_slab_ang": ["S 2.21, S 2.21, S 2.36", "S 2.21, S 2.21, S 2.36", "S 2.21, S 2.21, S 2.36"], "heights_over_the_clean_slab's_highest_atom_but_H_ang": [1.25, 1.25, 1.25], "largest_move_of_a_slab_atom_but_H_ang": 0.17, "bader_charge_e": 0.45, "atoms'_Hirshfeld_moments_muB": [0.7, 0.7, 0.7], "moment_of_the_cell_muB": 3.0, "highest_filled_and_lowest_empty_level_on_the_mesh_from_the_vacuum_eV": [-4.86, -4.54], "binding_within_the_cluster_lifted_off_and_frozen_eV": 3.73, "binding_of_that_frozen_cluster_to_the_slab_eV": 5.93, "distance_to_its_periodic_image_ang": 9.7, "atoms_from_its_middle_ang": ["Rh 0.00 -1.70 0.00", "Rh 1.47 0.85 0.00", "Rh -1.47 0.85 0.00"], "nearest_slab_atoms_ang": ["S 0.00 1.98 -1.19", "S 1.72 -0.99 -1.19", "S -1.72 -0.99 -1.19", "S 3.23 1.86 -1.21", "S -3.23 1.86 -1.21", "S 0.00 -3.73 -1.21", "W 1.61 0.93 -2.77", "W -1.61 0.93 -2.78", "W 0.00 -1.86 -2.78"]}, "heaped": {"shape": "planar", "raised_atoms": 1, "distances_between_neighbours_ang": [2.5, 2.5, 2.78], "each_atom's_nearest_in_the_slab_ang": ["S 2.15, S 2.36, S 2.37", "S 3.16", "S 2.15, S 2.36, S 2.37"], "heights_over_the_clean_slab's_highest_atom_but_H_ang": [1.3, 3.09, 1.3], "largest_move_of_a_slab_atom_but_H_ang": 0.12, "bader_charge_e": 0.33, "atoms'_Hirshfeld_moments_muB": [0.5, 1.7, 0.5], "moment_of_the_cell_muB": 3.0, "highest_filled_and_lowest_empty_level_on_the_mesh_from_the_vacuum_eV": [-4.65, -4.14], "binding_within_the_cluster_lifted_off_and_frozen_eV": 5.24, "binding_of_that_frozen_cluster_to_the_slab_eV": 4.01, "distance_to_its_periodic_image_ang": 9.9, "atoms_from_its_middle_ang": ["Rh -1.39 -0.35 -0.60", "Rh 0.00 0.69 1.20", "Rh 1.39 -0.35 -0.60"], "nearest_slab_atoms_ang": ["S 0.00 0.56 -1.97", "S -3.21 0.49 -1.85", "S 3.21 0.49 -1.85", "S -1.60 -2.34 -1.86", "S 1.60 -2.34 -1.86", "W -1.61 -0.45 -3.46", "W 1.61 -0.45 -3.46"]}}, "lone_adatom": {"binding_against_the_free_atom_eV": {"r²SCAN+rVV10": 2.67, "PBEsol": 3.57, "rev-vdW-DF2": 2.99}, "in_r²SCAN+rVV10": {"each_atom's_nearest_in_the_slab_ang": ["S 2.25, S 2.25, S 2.27"], "heights_over_the_clean_slab's_highest_atom_but_H_ang": [1.22], "largest_move_of_a_slab_atom_but_H_ang": 0.14, "bader_charge_e": 0.25, "atoms'_Hirshfeld_moments_muB": [0.7], "moment_of_the_cell_muB": 1.0, "highest_filled_and_lowest_empty_level_on_the_mesh_from_the_vacuum_eV": [-5.06, -4.7]}}, "free_atom's_unpaired_electrons": {"r²SCAN+rVV10": 3.0, "PBEsol": 3.0, "rev-vdW-DF2": 3.0, "HSE06+D3(BJ)": 3.0}, "bulk_metal_cohesive_energy_eV": {"r²SCAN+rVV10": 5.79, "PBEsol": 6.68, "rev-vdW-DF2": 6.11}, "clean_slab_in_r²SCAN+rVV10": {"band_edges_from_the_vacuum_on_a_3x3_mesh_through_Gamma_eV": [-5.95, -3.98]}, "other_runs": "Those of the lone adatom, the clean slab and the other references are in this pair's record of two atoms, and each smaller cluster's in its own.", "run_times": ["relaxations with a learned potential, and not DFT, 4 runs (51 atoms): 1 to 13 s each on one shared H100.", "search for a cluster's structures on the learned potential PET-MAD-S v1.6.0 (51 atoms): 253 s on 8 vCPUs (AMD EPYC).", "search for a cluster's structures on the learned potential PET-OMat-S v1.0.0 (51 atoms): 144 s on 8 vCPUs (AMD EPYC).", "r²SCAN+rVV10 points of a first look at a cluster, in the DFT code, 11 runs (51 atoms): 71 to 499 s each on 8 vCPUs (AMD EPYC, Intel Xeon).", "r²SCAN+rVV10 points of a first look at a cluster (first steps chosen on PET-MAD-S v1.6.0, corrected to them), in the DFT code, 4 runs (51 atoms): 82 to 184 s each on 8 vCPUs (AMD EPYC).", "r²SCAN+rVV10 points of a first look at a cluster (first steps chosen on PET-OMat-S v1.0.0, corrected to them), in the DFT code, 2 runs (51 atoms): 188 to 194 s each on 8 vCPUs (Intel Xeon).", "r²SCAN+rVV10 points that relax a cluster, in the DFT code, 3 runs (51 atoms): 26 to 99 s each on 8 vCPUs (AMD EPYC).", "r²SCAN+rVV10 points that relax a cluster (first steps chosen on PET-OMat-S v1.0.0, corrected to them), in the DFT code, 2 runs (51 atoms): 36 to 58 s each on 8 vCPUs (AMD EPYC).", "r²SCAN+rVV10 points that relax a cluster (first steps chosen on PET-MAD-S v1.6.0, corrected to them), in the DFT code (51 atoms): 210 s on 8 vCPUs (Intel Xeon).", "r²SCAN+rVV10 points that relax a cluster, with the search for lower states, in the DFT code, 2 runs (51 atoms): 226 to 733 s each on 16 vCPUs (AMD EPYC, Intel Xeon).", "r²SCAN+rVV10 points that relax a cluster, with the search for lower states (first steps chosen on PET-OMat-S v1.0.0, corrected to them), in the DFT code (51 atoms): 830 s on 16 vCPUs (Intel Xeon).", "PBEsol points that relax a cluster, with the search for lower states, in the DFT code (51 atoms): 159 s on 16 vCPUs (Intel Xeon).", "rev-vdW-DF2 points that relax a cluster, with the search for lower states, in the DFT code (51 atoms): 125 s on 16 vCPUs (AMD EPYC).", "r²SCAN+rVV10 single points of a cluster lifted off its slab, with the search for lower states, in the DFT code, 2 runs (3 atoms): 160 to 239 s each on 8 vCPUs (AMD EPYC).", "PBEsol points that relax a cluster, with the search for lower states (first steps chosen on PET-OMat-S v1.0.0, corrected to them), in the DFT code (51 atoms): 153 s on 16 vCPUs (AMD EPYC).", "rev-vdW-DF2 points that relax a cluster, with the search for lower states (first steps chosen on PET-OMat-S v1.0.0, corrected to them), in the DFT code (51 atoms): 227 s on 16 vCPUs (Intel Xeon)."]}